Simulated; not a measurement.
{"material": "I-4 Zr₃Te(110) on F-43m GaN(110)", "family": "metals on semiconductors and insulators", "design": {"substrate": "GaN F-43m", "film": "Zr3Te", "fit": 1}, "method": "One abrupt interface between two stoichiometric slabs in vacuum, at 0 K, with the film strained to the substrate. Indices are on the axes of each space group's standard setting. Each crystal was relaxed beforehand in r²SCAN+rVV10 in VASP. The learned potential PET-MAD ranked its faces and endings, and with D3 chose the arrangement, and but for magnetic metals and some other magnets set the film's thinning and inner displacements and each slab's far face, which DFT holds as they are. r²SCAN+rVV10 in our DFT code (PAW, 480 eV, dipole correction) relaxed up to 6 Å on each side of the interface, and the same atoms of each slab alone, for up to three pairs of endings. The values are those of the pair with the highest work of separation less the cost of its two cuts, which is the potential's less what the bare slabs gain in DFT. Band edges are those of the unstrained bulk crystals in HSE06, plus any spin–orbit shift from r²SCAN in VASP, lined up by the atoms' potentials in each slab's middle, and followed to the interface along any field there.", "check_against_measurements": {"summary": "The barriers were compared with published measurements on 249 pairs, whatever face was measured and with a pair's two barriers related by its measured gap, and were 0.45 eV off for electrons and 0.53 for holes (root mean square), with the largest misses on wide gaps. Their differences between two substrates under one metal beat predicting none, though for electrons only narrowly without the gaps of over 5 eV, but those between two metals on one substrate didn't: they were 0.44 eV off against 0.38, though 70% of those measured at 0.2 eV or more had the right sign. The works were compared with those of 62 pairs, mostly from liquid drops on ceramics or glass and then raised by 28% (the median by which the solid metals' calculated surface energies exceed their liquids' measured surface tensions), and were 0.76 J/m² too high on average, most of all on nitrides, SiC and diamond, and their differences were worse than predicting none (1.04 against 0.54 J/m²). The dipole is unchecked. Where two metals' barriers were calculated to differ by 0.65 eV or more, the measured difference was typically a third of that, so a ranking of metals is the calculation's, and may not hold in real contacts. The 25 electron barriers that were calculated at 0.6 eV or less, with 1.5 eV or more for holes, were 0.5 eV too low on average. About a fifth of the library was added after this comparison: most of its magnets, ordered alloys and semimetals, every crystal of over 24 atoms, and those with Pr, Nd or a noble gas. Eleven electron barriers with those metals, seven of them Cr's, were then 0.77 eV off, or 0.43 without Cr on BN, which was 2.2 eV too low. Three more were stopped unfinished.", "properties": {"electron barrier": {"bar": "missed, with an error in a change of substrate of 0.63 eV, against a bar of 0.40 and 1.31 for predicting no change", "least_change_taken_as_resolved": "0.65 eV"}, "hole barrier": {"bar": "missed, with an error in a change of substrate of 0.80 eV, against a bar of 0.40 and 1.71 for predicting no change", "least_change_taken_as_resolved": "0.8 eV"}}, "failed": {"a barrier's change between two metals on one substrate": "an error of 0.44 eV, against a bar of 0.40 and 0.38 for predicting no change", "work of separation": "an error in a change of 1.04 J/m², against a bar of 0.45 and 0.54 for predicting no change"}}, "known_limit": "Against measurements of liquid metals on crystals with a gap, this method's works of separation did worse than predicting no change. They are those of ideal, clean faces, and can be many times the measured ones, above all on diamond, SiC and nitrides. Our DFT code often warns that a k-mesh, which is shifted off Γ, lacks the crystal's symmetry. For 107 bulk crystals with that warning, the HSE06 gaps were within 0.1 eV of VASP's. Its effect on the slabs is untested.", "warnings": ["Nothing tests how far the two crystals would react in time, or whether this interface could be grown. Other faces, endings or oxygen contents can give very different values."], "caution": "Some of these results are doubtful; see the notes after them.", "substrate": {"formula": "GaN", "space_group": "F-43m", "lattice_lengths_A": [4.497, 4.497, 4.497], "face": "(110)", "cells_in_the_ending": 1, "outer_planes_before_relaxing": "GaN, GaN at 1.6 Å", "on_the_relaxed_bare_face": "each element's outermost atom lies at a depth of 0.0 Å for N and 0.2 Å for Ga", "hse06_gap_eV": 3.0, "r2scan_rvv10_gap_without_spin_orbit_coupling_eV": 2.14, "spin_orbit_coupling_included": true, "bare_ionisation_energy_eV": 6.66, "bare_electron_affinity_eV": 3.66}, "film": {"formula": "Zr3Te", "space_group": "I-4", "lattice_lengths_A": [11.365, 11.365, 5.649], "face": "(110)", "cells_in_the_ending": 1, "outer_planes_before_relaxing": "Zr, Zr₂ at 1.3 Å, Zr₂ at 1.7 Å, Zr at 3.0 Å", "on_the_relaxed_bare_face": "each element's outermost atom lies at a depth of 0.0 Å for Zr and 3.3 Å for Te", "note": "The lattice lengths are the unstrained crystal's, and the bare levels the strained film's.", "bare_work_function_eV": 3.58}, "fit": "2 cells of Zr₃Te(110) on 6 of GaN(110), with [001] along [1-1-2], in 85.8 Å² and 208 atoms; the film is strained by −2.5% and −3.1% in the plane and +2.6% along its normal", "values": {"electron_barrier_eV": 0.58, "hole_barrier_eV": 2.42, "work_of_separation_J_per_m2": 3.61, "shortest_distance_across_A": 1.97, "interface_dipole_eV": -0.66}, "standard_errors": {}, "definitions": {"electron_barrier_eV": "The substrate's conduction edge less the Fermi level.", "hole_barrier_eV": "The Fermi level less the substrate's valence edge.", "work_of_separation_J_per_m2": "The energy to part the interface into two relaxed slabs, with the film still strained.", "shortest_distance_across_A": "The shortest distance between an atom of the substrate and one of the film.", "interface_dipole_eV": "How far joining raises the film's levels against the substrate's, from where a common vacuum level puts them."}, "search": ["the learned potential PET-MAD, with D3's dispersion, relaxed 96 placings of 3 pairs of endings, and has a work of separation of 3.45 J/m² for this one", "GaN ends, before relaxing and in one cell of its face, in GaN, GaN at 1.6 Å", "Zr₃Te ends, before relaxing and in one cell of its face, in Zr, Zr₂ at 1.3 Å, Zr₂ at 1.7 Å, Zr at 3.0 Å"], "other_endings": ["in the same DFT with Zr₃Te ending in Zr₂, ZrTe at 0.6 Å, Te at 1.2 Å, Zr at 1.8 Å, which ranks 1.01 J/m² behind: electron barrier 0.78 eV, hole barrier 2.22 eV, dipole −1.23 eV and work of separation 2.63 J/m², with a bare work function of 3.22 eV for Zr₃Te and Zr–N nearest across (its joined cell's furthest atom, of Te, moved 0.82 Å)"], "bonding": "shortest distance across 1.97 Å (Zr–N, the film's atom first); contacts within 1.17 times their covalent radii and 0.7 Å of both atoms' shortest: Zr–N 10.5 per nm² at 1.97–2.29 Å, Zr–Ga 17.5 per nm² at 2.53–3.10 Å", "structure": {"cell_A": [[3.18, 4.497, 0.0], [-12.718, 8.993, 0.0], [0.0, 0.0, 48.0]], "symbols": "Ga N Ga N Ga N Ga N Ga N Ga N Ga N Ga N Ga N Ga N Ga N Ga N Ga N Ga N Ga N Ga N Ga N Ga N Ga N Ga N Ga N Ga N Ga N Ga N Ga N Ga N Ga N Ga N Ga N Ga N Ga N Ga N Ga N Ga N Ga N Ga N Ga N Ga N Ga N Ga N Ga N Ga N Ga N Ga N Ga N Ga N Ga N Ga N Ga N Ga N Ga N Ga N Ga N Ga N Ga N Ga N Ga N Ga N Ga N Ga N Ga N Ga N Ga N Ga N Ga N Ga N Ga N Ga N Ga N Ga N Ga N Ga N Te Te Zr Zr Zr Zr Zr Zr Te Te Zr Zr Zr Zr Zr Zr Te Te Zr Zr Zr Zr Zr Zr Te Te Zr Zr Zr Zr Zr Zr Te Te Zr Zr Zr Zr Zr Zr Te Te Zr Zr Zr Zr Zr Zr Te Te Zr Zr Zr Zr Zr Zr Te Te Zr Zr Zr Zr Zr Zr", "substrate_atoms": 144, "positions_from_the_learned_potential_A": [[-7.95, 11.46, 7.05], [-9.54, 7.86, 6.82], [-9.54, 9.01, 8.38], [-7.95, 10.11, 8.42], [-7.95, 11.25, 10.03], [-9.54, 12.38, 10.0], [-9.54, 8.99, 11.59], [-7.95, 10.12, 11.59], [-7.95, 11.24, 13.18], [-9.54, 12.37, 13.18], [-6.36, 8.99, 14.77], [-7.95, 10.12, 14.77], [-7.95, 11.24, 16.36], [-9.54, 7.87, 16.36], [-9.54, 8.99, 17.95], [-7.95, 10.12, 17.95], [-7.96, 11.26, 19.48], [-9.54, 12.4, 19.56], [-9.56, 8.99, 21.08], [-7.99, 10.1, 21.02], [-8.0, 11.24, 22.51], [-9.5, 12.44, 22.72], [-9.61, 8.94, 24.23], [-8.03, 9.99, 23.99], [-4.77, 6.96, 7.05], [-3.18, 7.86, 6.82], [-6.36, 4.51, 8.38], [-4.77, 5.61, 8.42], [-4.77, 6.75, 10.03], [-6.36, 7.88, 10.0], [-6.36, 4.5, 11.59], [-4.77, 5.62, 11.59], [-4.77, 6.74, 13.18], [-6.36, 7.87, 13.18], [-3.18, 4.5, 14.77], [-4.77, 5.62, 14.77], [-4.77, 6.74, 16.36], [-3.18, 7.87, 16.36], [-6.36, 4.5, 17.95], [-4.77, 5.62, 17.95], [-4.78, 6.72, 19.53], [-6.38, 7.82, 19.51], [-3.21, 8.93, 21.15], [-4.8, 5.57, 21.14], [-4.94, 6.73, 22.64], [-6.52, 7.76, 22.58], [-3.28, 8.99, 24.43], [-5.16, 5.91, 24.41], [-7.95, 6.96, 7.05], [-6.36, 7.86, 6.82], [-6.36, 9.01, 8.38], [-4.77, 10.11, 8.42], [-7.95, 6.75, 10.03], [-9.54, 7.88, 10.0], [-6.36, 8.99, 11.59], [-7.95, 5.62, 11.59], [-7.95, 6.74, 13.18], [-9.54, 7.87, 13.18], [-3.18, 8.99, 14.77], [-4.77, 10.12, 14.77], [-7.95, 6.74, 16.36], [-6.36, 7.87, 16.36], [-6.36, 8.99, 17.95], [-7.95, 5.62, 17.95], [-7.97, 6.71, 19.54], [-9.54, 7.85, 19.53], [-6.43, 8.95, 21.06], [-4.82, 10.02, 21.13], [-8.09, 6.61, 22.73], [-9.61, 7.82, 22.64], [-6.58, 8.7, 24.21], [-5.02, 9.95, 24.3], [-1.59, 6.96, 7.05], [-3.18, 3.36, 6.82], [-3.18, 4.51, 8.38], [-1.59, 5.61, 8.42], [-1.59, 6.75, 10.03], [-3.18, 7.88, 10.0], [-3.18, 4.5, 11.59], [-1.59, 5.62, 11.59], [-1.59, 6.74, 13.18], [-3.18, 7.87, 13.18], [-0.0, 4.5, 14.77], [-1.59, 5.62, 14.77], [-1.59, 6.74, 16.36], [-3.18, 3.37, 16.36], [-3.18, 4.5, 17.95], [-1.59, 5.62, 17.95], [-1.57, 6.76, 19.51], [-3.19, 7.84, 19.56], [-3.15, 4.55, 21.19], [-1.54, 5.64, 21.12], [-1.4, 6.8, 22.61], [-3.19, 7.74, 22.84], [-3.46, 3.46, 25.02], [-1.08, 5.92, 24.4], [1.59, 2.47, 7.05], [-9.54, 12.35, 6.82], [0.0, 0.02, 8.38], [-11.13, 10.11, 8.42], [1.59, 2.26, 10.03], [0.0, 3.38, 10.0], [0.0, 0.0, 11.59], [-11.13, 10.12, 11.59], [1.59, 2.25, 13.18], [0.0, 3.37, 13.18], [-9.54, 8.99, 14.77], [-11.13, 10.12, 14.77], [1.59, 2.25, 16.36], [-9.54, 12.37, 16.36], [0.0, 0.0, 17.95], [-11.13, 10.12, 17.95], [-11.11, 11.26, 19.54], [0.02, 3.39, 19.55], [0.01, 0.07, 21.12], [-11.1, 10.16, 21.17], [-11.07, 11.3, 22.76], [0.09, 3.45, 22.7], [-12.57, 9.03, 24.36], [-11.04, 10.32, 24.44], [-1.59, 2.47, 7.05], [0.0, 3.36, 6.82], [0.0, 4.51, 8.38], [1.59, 5.61, 8.42], [-1.59, 2.26, 10.03], [-3.18, 3.38, 10.0], [-0.0, 4.5, 11.59], [-1.59, 1.12, 11.59], [-1.59, 2.25, 13.18], [-3.18, 3.37, 13.18], [3.18, 4.5, 14.77], [1.59, 5.62, 14.77], [-1.59, 2.25, 16.36], [-0.0, 3.37, 16.36], [-0.0, 4.5, 17.95], [-1.59, 1.12, 17.95], [-1.58, 2.28, 19.53], [-3.17, 3.4, 19.59], [0.06, 4.54, 21.1], [-1.56, 1.21, 21.16], [-1.51, 2.37, 22.73], [-3.11, 3.49, 22.86], [0.29, 4.49, 24.3], [-1.37, 1.26, 24.36], [-12.26, 9.42, 41.18], [-8.84, 6.5, 40.65], [1.74, 2.9, 40.17], [-6.66, 8.38, 39.82], [-9.87, 8.93, 39.51], [-7.75, 10.97, 38.2], [-12.57, 9.17, 38.1], [-7.92, 6.14, 37.77], [-10.48, 11.02, 37.48], [-6.64, 8.62, 36.93], [-9.55, 8.57, 36.34], [0.55, 1.61, 35.13], [-9.09, 12.07, 35.03], [-6.71, 10.39, 34.66], [-7.07, 7.0, 34.59], [-9.87, 8.78, 33.37], [-10.81, 11.53, 32.77], [-7.28, 8.73, 32.21], [-0.02, 0.52, 32.02], [-8.33, 6.13, 31.67], [-8.2, 11.32, 31.52], [-9.36, 8.8, 30.01], [1.73, 2.44, 29.82], [-6.24, 8.43, 29.46], [-12.11, 8.84, 29.23], [-8.21, 6.47, 28.82], [-7.98, 10.84, 28.28], [2.06, 3.81, 26.83], [-10.85, 9.79, 26.62], [-8.21, 8.28, 26.67], [-5.28, 9.54, 26.38], [-7.93, 11.32, 25.52], [-4.31, 7.17, 41.18], [-0.89, 4.25, 40.65], [-6.21, 5.15, 40.17], [-1.9, 1.63, 39.82], [-1.92, 6.68, 39.51], [-2.98, 4.23, 38.2], [-4.63, 6.92, 38.1], [0.03, 3.9, 37.77], [-5.71, 4.28, 37.48], [-1.87, 1.87, 36.93], [-1.61, 6.32, 36.34], [-4.22, 8.35, 35.13], [-4.32, 5.33, 35.03], [-1.94, 3.64, 34.66], [0.88, 4.75, 34.59], [-1.92, 6.53, 33.37], [-6.04, 4.79, 32.77], [-2.51, 1.98, 32.21], [-4.79, 7.27, 32.02], [-0.38, 3.88, 31.67], [-3.43, 4.57, 31.52], [-1.43, 6.44, 29.98], [-6.28, 4.6, 29.84], [-1.69, 1.52, 29.37], [-4.19, 6.41, 29.29], [-0.42, 3.97, 28.71], [-3.21, 4.17, 27.69], [-5.66, 6.39, 26.51], [-2.9, 7.72, 27.14], [-0.64, 5.75, 26.54], [-0.84, 2.39, 26.1], [-3.13, 6.22, 24.74]], "relaxed_positions_A": [[-7.95, 11.46, 7.05], [-9.54, 7.86, 6.82], [-9.54, 9.01, 8.38], [-7.95, 10.11, 8.42], [-7.95, 11.25, 10.03], [-9.54, 12.38, 10.0], [-9.54, 8.99, 11.59], [-7.95, 10.12, 11.59], [-7.95, 11.24, 13.18], [-9.54, 12.37, 13.18], [-6.36, 8.99, 14.77], [-7.95, 10.12, 14.77], [-7.95, 11.24, 16.36], [-9.54, 7.87, 16.36], [-9.54, 8.99, 17.95], [-7.95, 10.12, 17.95], [-7.95, 11.27, 19.49], [-9.54, 12.39, 19.55], [-9.53, 8.99, 21.11], [-7.96, 10.11, 21.0], [-7.98, 11.29, 22.5], [-9.53, 12.42, 22.72], [-9.55, 8.81, 24.3], [-8.05, 10.07, 23.91], [-4.77, 6.96, 7.05], [-3.18, 7.86, 6.82], [-6.36, 4.51, 8.38], [-4.77, 5.61, 8.42], [-4.77, 6.75, 10.03], [-6.36, 7.88, 10.0], [-6.36, 4.5, 11.59], [-4.77, 5.62, 11.59], [-4.77, 6.74, 13.18], [-6.36, 7.87, 13.18], [-3.18, 4.5, 14.77], [-4.77, 5.62, 14.77], [-4.77, 6.74, 16.36], [-3.18, 7.87, 16.36], [-6.36, 4.5, 17.95], [-4.77, 5.62, 17.95], [-4.78, 6.73, 19.54], [-6.37, 7.83, 19.53], [-3.2, 8.94, 21.18], [-4.78, 5.59, 21.14], [-4.9, 6.78, 22.69], [-6.5, 7.78, 22.65], [-3.32, 8.76, 24.51], [-5.07, 5.74, 24.32], [-7.95, 6.96, 7.05], [-6.36, 7.86, 6.82], [-6.36, 9.01, 8.38], [-4.77, 10.11, 8.42], [-7.95, 6.75, 10.03], [-9.54, 7.88, 10.0], [-6.36, 8.99, 11.59], [-7.95, 5.62, 11.59], [-7.95, 6.74, 13.18], [-9.54, 7.87, 13.18], [-3.18, 8.99, 14.77], [-4.77, 10.12, 14.77], [-7.95, 6.74, 16.36], [-6.36, 7.87, 16.36], [-6.36, 8.99, 17.95], [-7.95, 5.62, 17.95], [-7.96, 6.71, 19.57], [-9.53, 7.86, 19.53], [-6.42, 8.95, 21.11], [-4.8, 10.04, 21.17], [-8.05, 6.58, 22.83], [-9.55, 7.81, 22.64], [-6.63, 8.76, 24.3], [-4.98, 9.97, 24.48], [-1.59, 6.96, 7.05], [-3.18, 3.36, 6.82], [-3.18, 4.51, 8.38], [-1.59, 5.61, 8.42], [-1.59, 6.75, 10.03], [-3.18, 7.88, 10.0], [-3.18, 4.5, 11.59], [-1.59, 5.62, 11.59], [-1.59, 6.74, 13.18], [-3.18, 7.87, 13.18], [0.0, 4.5, 14.77], [-1.59, 5.62, 14.77], [-1.59, 6.74, 16.36], [-3.18, 3.37, 16.36], [-3.18, 4.5, 17.95], [-1.59, 5.62, 17.95], [-1.59, 6.74, 19.54], [-3.18, 7.85, 19.56], [-3.16, 4.5, 21.05], [-1.57, 5.61, 21.14], [-1.5, 6.74, 22.75], [-3.19, 7.78, 22.8], [-3.48, 3.6, 26.26], [-1.34, 5.62, 24.37], [1.59, 2.47, 7.05], [-9.54, 12.35, 6.82], [0.0, 0.02, 8.38], [-11.13, 10.11, 8.42], [1.59, 2.26, 10.03], [0.0, 3.38, 10.0], [0.0, 0.0, 11.59], [-11.13, 10.12, 11.59], [1.59, 2.25, 13.18], [0.0, 3.37, 13.18], [-9.54, 8.99, 14.77], [-11.13, 10.12, 14.77], [1.59, 2.25, 16.36], [-9.54, 12.37, 16.36], [0.0, 0.0, 17.95], [-11.13, 10.12, 17.95], [-11.11, 11.24, 19.57], [0.02, 3.38, 19.55], [0.01, 0.04, 21.14], [-11.1, 10.13, 21.18], [-11.06, 11.22, 22.84], [0.1, 3.39, 22.74], [-12.63, 8.92, 24.43], [-11.03, 10.16, 24.51], [-1.59, 2.47, 7.05], [0.0, 3.36, 6.82], [0.0, 4.51, 8.38], [1.59, 5.61, 8.42], [-1.59, 2.26, 10.03], [-3.18, 3.38, 10.0], [0.0, 4.5, 11.59], [-1.59, 1.12, 11.59], [-1.59, 2.25, 13.18], [-3.18, 3.37, 13.18], [3.18, 4.5, 14.77], [1.59, 5.62, 14.77], [-1.59, 2.25, 16.36], [0.0, 3.37, 16.36], [0.0, 4.5, 17.95], [-1.59, 1.12, 17.95], [-1.57, 2.26, 19.53], [-3.18, 3.36, 19.51], [0.06, 4.51, 21.15], [-1.56, 1.16, 21.12], [-1.49, 2.28, 22.71], [-3.13, 3.34, 22.63], [0.26, 4.42, 24.4], [-1.41, 1.23, 24.29], [-12.45, 9.09, 41.38], [-9.03, 6.17, 40.85], [1.55, 2.57, 40.37], [-6.86, 8.05, 40.02], [-10.06, 8.6, 39.71], [-7.94, 10.64, 38.41], [-12.77, 8.84, 38.31], [-8.11, 5.81, 37.97], [-10.67, 10.69, 37.68], [-6.83, 8.29, 37.13], [-9.75, 8.24, 36.54], [0.36, 1.27, 35.34], [-9.29, 11.74, 35.23], [-6.91, 10.06, 34.87], [-7.26, 6.67, 34.79], [-10.06, 8.44, 33.57], [-11.0, 11.2, 32.97], [-7.47, 8.39, 32.41], [-0.21, 0.19, 32.22], [-8.53, 5.79, 31.87], [-8.39, 10.99, 31.72], [-9.58, 8.49, 30.18], [1.58, 2.1, 30.05], [-6.52, 8.15, 29.65], [-12.3, 8.53, 29.27], [-8.47, 6.18, 28.97], [-8.18, 10.48, 28.41], [1.86, 3.42, 26.86], [-10.91, 9.48, 26.7], [-8.22, 7.86, 26.69], [-5.25, 9.22, 26.55], [-8.11, 10.93, 25.68], [-4.5, 6.84, 41.38], [-1.08, 3.92, 40.85], [-6.4, 4.82, 40.37], [-2.09, 1.3, 40.02], [-2.12, 6.35, 39.71], [-3.17, 3.9, 38.41], [-4.82, 6.59, 38.31], [-0.16, 3.57, 37.97], [-5.9, 3.95, 37.68], [-2.06, 1.54, 37.13], [-1.8, 5.99, 36.54], [-4.41, 8.02, 35.34], [-4.52, 5.0, 35.23], [-2.14, 3.31, 34.87], [0.69, 4.42, 34.79], [-2.12, 6.2, 33.57], [-6.23, 4.46, 32.97], [-2.7, 1.65, 32.41], [-4.98, 6.94, 32.22], [-0.58, 3.55, 31.87], [-3.62, 4.24, 31.72], [-1.66, 6.09, 30.23], [-6.45, 4.42, 29.97], [-1.84, 1.2, 29.65], [-4.38, 6.27, 29.42], [-0.47, 3.63, 28.76], [-3.37, 3.68, 28.81], [-5.27, 5.96, 26.37], [-2.9, 7.57, 27.3], [-1.14, 5.43, 26.56], [-1.15, 2.08, 26.2], [-3.2, 4.83, 24.06]], "largest_force_eV_per_A": 0.059}, "notes_on_the_results": {"warnings": ["The joined cell has rearranged, moving an atom of Ga in GaN by 2.2 Å and an atom of Zr in Zr₃Te by 1.6 Å, and another search could end elsewhere.", "The crystals have begun to react or mix, and the values include that. These atoms have lost at least half of their shortest bonds to their own crystal, and are bonded to the other: 1 Ga of GaN (from N to Zr) and 1 Zr of Zr₃Te (from Zr to N)."]}, "run_times": ["structure search with the learned potential PET-MAD and D3 (208 atoms): 1,080 s on 16 vCPUs (AMD EPYC).", "r²SCAN+rVV10 potentials and edges of a bulk crystal in our DFT code (2 atoms): 6 s on 16 vCPUs (AMD EPYC).", "HSE06 band edges of a bulk crystal in our DFT code (2 atoms): 4 s on 16 vCPUs (AMD EPYC).", "r²SCAN+rVV10 relaxation of a slab in our DFT code, 6 runs (64 to 208 atoms): 238 to 3,933 s each on 16 vCPUs (Intel Xeon).", "r²SCAN+rVV10 single point of a slab in our DFT code, 2 runs (208 atoms): 258 to 270 s each on 60 vCPUs (Intel Xeon).", "r²SCAN+rVV10 single point of a slab in our DFT code, 3 runs (64 to 144 atoms): 106 to 230 s each on 16 vCPUs (Intel Xeon)."]}